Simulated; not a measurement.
{"series": "The slip by 1/6[1 1 -2] on (1 1 1), in the glide set in zinc-blende InAs, by biaxial strain", "what_changes": "the biaxial strain", "about": "These values are gathered from the members' own records, and the series may have further members that aren't given here. A pair of members is compared in the methods that have both. The methods disagree on it if two put it in opposite orders, each by more than any stated margin, and it's otherwise too close to tell if one is within that margin. Signs are counted likewise. A percentage is null where the mean size is within the margin. Agreement between methods doesn't show that they're right.", "quantities": [{"quantity": "the highest energy on the straight path, in mJ/m²", "methods_and_checks": [{"for": ["−2% of biaxial strain", "+2% of biaxial strain"], "about": "r²SCAN relaxed a member in our DFT code, with plane waves and PAW, and any other functional is a single point on that structure, scaled to its own volume but for HSE06 and TASK. The strain lies in the fault's plane, and the crystal is free along the normal. The energy of slip hasn't been checked against measurements. The effect of strain or of carriers hasn't been checked against measurements."}, {"for": ["none"], "about": "r²SCAN relaxed a member in our DFT code, with plane waves and PAW, and any other functional is a single point on that structure, scaled to its own volume but for HSE06 and TASK. The energy of slip hasn't been checked against measurements."}], "members": [{"member": "−2% of biaxial strain", "note": "In HSE06 our DFT code warned of gap_may_close. That is a numerical caution on a cell with little or no gap, and not a finding.", "r2SCAN": 1117.0, "HSE06": 1128.0, "PBEsol": 1098.0, "LDA": 1162.0, "r2SCAN in VASP": 1117.0}, {"member": "none", "note": "In HSE06 our DFT code warned of gap_may_close. That is a numerical caution on a cell with little or no gap, and not a finding.", "r2SCAN": 1044.0, "HSE06": 1054.0, "PBEsol": 1031.0, "LDA": 1094.0}, {"member": "+2% of biaxial strain", "note": "In HSE06 our DFT code warned of gap_may_close. That is a numerical caution on a cell with little or no gap, and not a finding.", "r2SCAN": 965.0, "HSE06": 976.0, "PBEsol": 957.0, "LDA": 1016.0}], "agreement": {"margin": 5.0, "all methods": {"on_each_member's_sign": {"agree": 3, "disagree": 0}, "on_each_pair's_order": {"agree": 3, "disagree": 0}}, "HSE06 against r2SCAN": {"on_each_member's_sign": {"agree": 3, "disagree": 0}, "on_each_pair's_order": {"agree": 3, "disagree": 0}, "mean_difference": 10.7, "mean_absolute_difference_as_percent_of_the_mean_size": 1.0, "mean_absolute_difference_in_changes_between_members_as_percent_of_their_mean_size": 0.7}, "PBEsol against r2SCAN": {"on_each_member's_sign": {"agree": 3, "disagree": 0}, "on_each_pair's_order": {"agree": 3, "disagree": 0}, "mean_difference": -13.3, "mean_absolute_difference_as_percent_of_the_mean_size": 1.3, "mean_absolute_difference_in_changes_between_members_as_percent_of_their_mean_size": 7.2}, "LDA against r2SCAN": {"on_each_member's_sign": {"agree": 3, "disagree": 0}, "on_each_pair's_order": {"agree": 3, "disagree": 0}, "mean_difference": 48.7, "mean_absolute_difference_as_percent_of_the_mean_size": 4.7, "mean_absolute_difference_in_changes_between_members_as_percent_of_their_mean_size": 3.9}}}]}